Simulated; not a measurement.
{"film": "amorphous In–Ga–Zn oxide (In:Ga:Zn = 4:2:3)", "defect": "one added O", "series": "Added O atoms in amorphous In–Ga–Zn oxide (In:Ga:Zn = 4:2:3), from site to site", "method": "Plane-wave PAW DFT in our DFT code, at the one k-point (¼, ¼, ¼) and at the film's own fixed lattice. r²SCAN found the structures, with the middle of a smooth cutoff at 330 eV in the searches and then at 540 eV. HSE06, DD-PBE0 and HISS are single points at those structures, at 510 eV. DD-PBE0 has 1/ε∞ = 0.267 of exact exchange, by the film's calculated ε∞, and HISS is a double range-separated hybrid. An even number of electrons was relaxed without spin, and then tested for a lower magnetic state in r²SCAN, but in the hybrids only at a peroxide's saddles with a narrow gap. \"HSE06, relaxed\" is no single point, but has each structure converged again in HSE06. At each charge DFT relaxed starting structures about the site. Where a first round of those gave a form of the wanted sort, with an even number of electrons, a learned potential proposed more. The lowest form of that sort was taken, which needn't be the lowest in the cell. Where hops were searched, it then settled, step by step, into any lower minimum that it reaches with its charge kept, either over less than 0.2 eV or, if that minimum is no hop away, by a way no higher than its lowest hop. The film wasn't annealed about it. At −2 the added O is an oxide ion like the rest, and is taken to be the one that is left over when all O are matched to the perfect film's sites by the least movement. At 0 two O are bonded, as a peroxide. The first starts lay within about 3.5 Å of the chosen O, and were followed wherever they relaxed to. The charge −1, which has one hole within 4.2 Å of the added O, was searched from their forms. A single hole counts as trapped if two atoms have at least 0.45 of its spin in r²SCAN, by Hirshfeld's moments. r²SCAN tends to spread a hole, and to distort the film too little about it. It may find none where a hybrid would, and the hybrids' single points may bind one too weakly. That, or a missed form, would make the correlation energy U too low. So a hole was also relaxed in HSE06 directly, with the metals pushed back from one O near the defect, and the spin set there. It began from r²SCAN's lowest minimum, or from the form with no hole, and r²SCAN's starts may include its result. In \"HSE06, relaxed\", levels and comparisons between sites take the lower of the two forms, unless that hole went over 4.2 Å away. Where it's over 0.1 eV the lower, those comparisons leave out the other methods' values that involve this charge, as a film's means always do. They leave out those values in every method where HSE06's hole didn't stay at the defect, and r²SCAN's lies over 0.2 eV above one that spread or went elsewhere. A hop moves the defect by over 1.5 Å, or changes which anions are bonded to each other. It keeps its charge all the way, and in r²SCAN has a barrier back of at least 0.15 eV. Ways on which the charge leaves for a band weren't aimed at, and don't count. An oxide ion often moves by pushing on the next, so any O within 3 Å of it may make that move. But where the spare's own place moves no more than 1.5 Å, it's called a rearrangement, and isn't ranked among the ion's hops. A peroxide's paths were searched without spin, so a lower one on which its two holes part would be missed. A hop's barrier is r²SCAN's highest saddle over the start, with no zero-point energy or correction for images. Where it has several, those within 0.1 eV of that one were tested too, and some lower ones, as where its prefactor is large. So was every saddle at which a peroxide's bond is over 1.6 Å long, or shared with a third O, as the hybrids raise those. Its rate adds the waiting time over any of them that lengthens the wait by a quarter or more in some method. An untested one may still be the slowest. A rate is along that one way, and counts no time in any minimum but the start. A hop's end may fall further. A single hop may be undone, so these aren't the activation energies of diffusion. Climbing-image nudged elastic bands (NEBs) ran towards the likeliest neighbouring minima. A saddle was sought at each hump, and any that converged was relaxed down both sides, until saddles, or NEBs with no hump, joined the two ends, or a few rounds had run. The lowest hops found are given, with each sort of end in turn. Rates are from harmonic transition-state theory with quantum modes and no thermal expansion, times Skodje and Truhlar's tunnelling factor for a parabolic barrier. A prefactor is one saddle's rate divided by exp(−barrier/kT), so it includes the zero-point energy, which the barrier leaves out. Every method's rate has r²SCAN's prefactor, in which any other mode within 15 cm⁻¹ of zero counts as 15. The modes are the whole cell's, at the lower cutoff. Structures and charges are r²SCAN's. A way that was still unjoined after a few rounds of NEBs was dropped, unless those put it under every joined hop, in which case more were run. In, Ga and Zn count as bonded to O, F or N within 2.65, 2.35 and 2.5 Å, and to Cl within 0.35 more. Two anions are bonded within 2.1 Å, or 2.3 with Cl. A metal's count of O leaves out an added O₂. Its bond to O is broken or made if it passes that length by 0.15 Å on both sides.", "film's_making": "The film is modelled by 6 cubic, periodic and stoichiometric cells of 168 atoms, with no surface and no hydrogen of their own. A learned potential cooled each from a melt, at 10 K/ps from 1,900 to 700 K, at no pressure. 2 more of this film's cells were dropped for beginning to crystallise. r²SCAN relaxed the cells to zero pressure, though a cube keeps a shear stress of about 1 GPa, and aged them: it put a vacancy (neutral, and +2) or a proton at each O, or a hydride beside each metal atom, relaxed, undid that and relaxed again, and kept any form that was over 0.04 eV lower with no O–O or metal–metal bond. A wider search can still find lower ones. A sputtered or ALD film isn't made so, and its structure may differ.", "known_errors": "At 14 sites of seven such defects in two compositions, r²SCAN's search was repeated with about twice the starts and paths. Two, of F and Cl in an O's place, found lower starts and hadn't ended. Of the others' 14 lowest barriers, eight stayed within 0.05 eV, and six fell, by 3 to 23%, so a lower hop is often missed. Converged again in cells four times as large, in r²SCAN at the lower cutoff, 13 barriers moved by 0.06 eV (root mean square; 4% of their mean), and one of them by about 20%. Another, which moves 26 atoms, didn't converge there. At the same structures, 94 r²SCAN barriers, none of them O₂'s, differed in VASP by 0.05 eV (root mean square; 4% of their mean), and the oxide ion's by 9%. Against the RPA at the same structures, 131 barriers of F, Cl, N₂ and the oxide ion differed by 8% in r²SCAN, 4% in HSE06, 5% in DD-PBE0 and 14% in HISS (root mean squares, over their mean of 1.3 eV). But 31 of a peroxide were on average 5% under the RPA's in r²SCAN, and 28% over it in HSE06, 33% in DD-PBE0 and 55% in HISS. These defects' prefactors weren't tested, and nor was the harmonic approximation.", "lab_check": "We know of no measured barrier or rate that is surely this defect's, so these values are unchecked.", "cell": {"atoms": "In32 Ga16 Zn24 O96", "side_Å": 12.83, "film's_density_g/cm³": 6.04}, "site": "cell 1, site 121, an O that was chosen at random, apart from its cell's others", "charges": [{"charge": "−2", "start": {"it_is": "an oxide ion", "its_anions": [{"atom": "O", "its_metals_(and_how_many_O_each_has)": "Zn at 2.02 Å (4 O), Zn at 2.03 Å (4 O), In at 2.22 Å (7 O), In at 2.26 Å (6 O)", "Bader_charge_e": -1.28}]}, "other_charges'_lowest_forms,_with_electrons_at_the_conduction_edge": {"0": {"away_Å": 7.6, "over_this_start,_with_that_move_but_no_barrier_eV": {"r²SCAN": 0.77, "HSE06": 0.92, "DD-PBE0": 1.64, "HISS": 1.67, "HSE06, relaxed": 0.94}}, "−1": {"away_Å": 1.3, "over_this_start,_with_that_move_but_no_barrier_eV": {"r²SCAN": 0.59, "HSE06": 1.16, "DD-PBE0": 1.56, "HISS": 1.7, "HSE06, relaxed": 0.96}}}, "search": "43 relaxations at neighbouring places, 29 NEBs and 29 saddles, some of which may be the same", "hops": [{"hop": "the spare oxide ion moves on", "the_spare's_place_moves,_whichever_O_takes_it,_by_Å": 2.78, "saddles_on_the_way": 3, "film's_change": {"furthest_move": "O by 2.78 Å", "move_over_0.5_Å": "7 O and 1 Zn", "bonds_broken": "4 In–O and 3 Zn–O", "bonds_made": "5 In–O and 1 Zn–O"}, "saddle": {"its_unstable_mode_moves_most": "O", "moving_O's_metals": "Zn at 1.87 Å (4 O), Zn at 1.94 Å (4 O), In at 2.13 Å (6 O)", "atoms_within_3.5_Å_of_the_moving_O_xyz": "O 0.00 0.00 0.00; Zn -0.02 -0.86 1.66; Zn 0.78 1.76 0.20; In -0.81 -1.10 -1.63; In 2.59 -0.77 -0.18; In -2.47 1.42 0.20; O 2.06 -0.59 1.91; O 2.46 1.29 -0.74; O -0.55 -2.82 -0.27; O -0.53 0.70 -2.78; O 1.26 -1.65 -2.05; O -0.82 2.82 0.20; O -2.66 0.01 -1.37; O -2.50 0.05 1.77; O -0.19 0.32 3.24; O 1.81 2.31 1.82", "imaginary_wavenumber_cm⁻¹": 110}, "end": {"it_is": "an oxide ion", "its_anions": [{"atom": "O", "its_metals_(and_how_many_O_each_has)": "Zn at 1.99 Å (4 O), In at 2.13 Å (6 O), In at 2.16 Å (6 O), In at 2.47 Å (7 O)", "Bader_charge_e": -1.28}]}, "end_over_the_start_eV": {"r²SCAN": 0.49, "HSE06": 0.5, "DD-PBE0": 0.5, "HISS": 0.47, "HSE06, relaxed": 0.46}, "barrier_eV": {"r²SCAN": 0.78, "HSE06": 0.76, "DD-PBE0": 0.76, "HISS": 0.7, "HSE06, relaxed": 0.74}, "barrier's_range_across_methods": {"eV": 0.08, "percent_of_their_mean": 10}, "zero-point_change_eV": 0.02, "rates": {"100 °C": {"prefactor_THz": 21.0, "log10_of_the_rate_per_second": {"HSE06": 3.0, "DD-PBE0": 3.1, "HISS": 3.8, "HSE06, relaxed": 3.3}, "range_in_decades": 0.8}, "250 °C": {"prefactor_THz": 25.0, "log10_of_the_rate_per_second": {"HSE06": 6.0, "DD-PBE0": 6.1, "HISS": 6.6, "HSE06, relaxed": 6.3}, "range_in_decades": 0.6}, "400 °C": {"prefactor_THz": 28.0, "log10_of_the_rate_per_second": {"HSE06": 7.7, "DD-PBE0": 7.8, "HISS": 8.2, "HSE06, relaxed": 7.9}, "range_in_decades": 0.4}}, "notes": ["At the saddle, in r²SCAN, the highest filled level lies over the conduction edge or within 0.3 eV of it, so in a larger cell the band may take its electrons."]}, {"hop": "the spare oxide ion moves on", "the_spare's_place_moves,_whichever_O_takes_it,_by_Å": 1.98, "saddles_on_the_way": 1, "film's_change": {"furthest_move": "O by 1.98 Å", "move_over_0.5_Å": "5 O, 1 Zn and 1 In", "bonds_broken": "5 In–O and 3 Zn–O", "bonds_made": "2 In–O and 2 Zn–O"}, "saddle": {"its_unstable_mode_moves_most": "O", "moving_O's_metals": "Zn at 1.90 Å (5 O), Zn at 1.97 Å (4 O), In at 2.08 Å (6 O), In at 2.61 Å (7 O)", "atoms_within_3.5_Å_of_the_moving_O_xyz": "O 0.00 0.00 0.00; Zn -1.78 -0.65 0.05; Zn 0.63 1.18 1.45; In 1.65 -0.40 -1.20; O 2.22 0.25 0.80; In 1.18 -1.78 1.50; O -1.30 -1.89 1.49; O -1.61 -1.58 -1.63; O -2.65 1.05 0.50; O 0.64 0.60 -2.89; O 0.48 -0.42 3.02; O 2.19 -2.43 -0.32; In -1.27 -0.25 -3.21", "imaginary_wavenumber_cm⁻¹": 121}, "end": {"it_is": "an oxide ion", "its_anions": [{"atom": "O", "its_metals_(and_how_many_O_each_has)": "Zn at 1.94 Å (4 O), Zn at 2.06 Å (4 O), In at 2.09 Å (5 O), In at 2.12 Å (6 O)", "Bader_charge_e": -1.27}]}, "end_over_the_start_eV": {"r²SCAN": 0.45, "HSE06": 0.3, "DD-PBE0": 0.27, "HISS": 0.08}, "barrier_eV": {"r²SCAN": 0.8, "HSE06": 0.7, "DD-PBE0": 0.68, "HISS": 0.52, "HSE06, relaxed": 0.69}, "barrier's_range_across_methods": {"eV": 0.28, "percent_of_their_mean": 42}, "zero-point_change_eV": 0.07, "rates": {"100 °C": {"prefactor_THz": 0.17, "log10_of_the_rate_per_second": {"HSE06": 1.8, "DD-PBE0": 2.0, "HISS": 4.2, "HSE06, relaxed": 1.9}, "range_in_decades": 2.4}, "250 °C": {"prefactor_THz": 0.25, "log10_of_the_rate_per_second": {"HSE06": 4.7, "DD-PBE0": 4.9, "HISS": 6.4, "HSE06, relaxed": 4.7}, "range_in_decades": 1.7}, "400 °C": {"prefactor_THz": 0.3, "log10_of_the_rate_per_second": {"HSE06": 6.2, "DD-PBE0": 6.4, "HISS": 7.6, "HSE06, relaxed": 6.3}, "range_in_decades": 1.3}}, "notes": ["At the saddle, in r²SCAN, the highest filled level lies over the conduction edge or within 0.3 eV of it, so in a larger cell the band may take its electrons.", "At the end, relaxing in HSE06 led to another structure, with a move of 0.8 Å, so that has no value."]}], "barriers_of_the_other_hops_that_were_found,_in_r²SCAN_at_the_lower_cutoff_eV": [0.95, 1.13, 1.45, 1.8], "notes": ["While its hops were searched, it settled 0.09 eV under the first search's lowest form, in r²SCAN, and they start from there.", "r²SCAN's search also met a minimum 0.30 eV under the start, with the defect 2.8 Å away and 9 of the atoms moved by over 0.5 Å.", "In r²SCAN, another charge's lowest form lies under the top of every hop that was found, so it may sooner change its charge. Doing so in place may take more."]}, {"charge": "0", "start": {"it_is": "a peroxide ion", "bonds": ["O–O at 1.467 Å"], "its_anions": [{"atom": "O", "its_metals_(and_how_many_O_each_has)": "Ga at 1.96 Å (5 O), Zn at 2.07 Å (4 O)", "Bader_charge_e": -0.72}, {"atom": "O", "its_metals_(and_how_many_O_each_has)": "Zn at 2.19 Å (5 O), In at 2.29 Å (6 O), In at 2.37 Å (5 O)", "Bader_charge_e": -0.7}]}, "other_charges'_lowest_forms,_with_electrons_at_the_conduction_edge": {"−1": {"away_Å": 8.1, "over_this_start,_with_that_move_but_no_barrier_eV": {"r²SCAN": -0.18, "HSE06": 0.24, "DD-PBE0": -0.08, "HISS": 0.03, "HSE06, relaxed": 0.02}}, "−2": {"away_Å": 7.6, "over_this_start,_with_that_move_but_no_barrier_eV": {"r²SCAN": -0.77, "HSE06": -0.92, "DD-PBE0": -1.64, "HISS": -1.67, "HSE06, relaxed": -0.94}}}, "search": "36 relaxations at neighbouring places, 15 NEBs and 19 saddles, some of which may be the same", "hops": [{"hop": "the O–O bond passes to another pair of O", "saddles_on_the_way": 2, "film's_change": {"furthest_move": "O by 1.76 Å", "move_over_0.5_Å": "1 O, 1 In and 1 Zn", "bonds_broken": "2 In–O and 2 Zn–O", "bonds_made": "1 In–O"}, "saddle": {"its_unstable_mode_moves_most": "O", "bonds": ["O–O at 2.064 Å", "O–O at 1.879 Å"], "its_anions": [{"atom": "O", "its_metals_(and_how_many_O_each_has)": "Ga at 2.00 Å (5 O), Zn at 2.11 Å (4 O), In at 2.17 Å (5 O)", "Bader_charge_e": -1.1}, {"atom": "O", "its_metals_(and_how_many_O_each_has)": "Zn at 1.96 Å (4 O), In at 2.16 Å (5 O), In at 2.45 Å (7 O), In at 2.61 Å (6 O)", "Bader_charge_e": -0.97}, {"atom": "O", "its_metals_(and_how_many_O_each_has)": "Zn at 1.98 Å (4 O), In at 2.09 Å (5 O)", "Bader_charge_e": -0.69}], "moving_O's_metals": "Zn at 1.98 Å (4 O), In at 2.09 Å (5 O)", "atoms_within_3.5_Å_of_the_moving_O_xyz": "O 0.00 0.00 0.00; O 1.72 0.53 -0.53; Zn -0.67 0.60 -1.76; O -1.85 -0.40 0.83; In 1.54 -0.78 1.17; Zn 1.25 2.36 -0.02; O 0.17 2.25 1.54; In -1.83 1.75 1.11; O -1.38 2.19 -0.97; O 0.22 -2.31 1.67; O 1.62 -1.93 -1.57; Zn -2.60 -1.16 -0.99; O -1.35 -1.10 -2.47; Ga -1.40 -1.60 2.36; O 0.61 0.98 -3.13; Ga 0.10 -2.39 -2.52", "imaginary_wavenumber_cm⁻¹": 313}, "end": {"it_is": "a peroxide ion", "bonds": ["O–O at 1.502 Å"], "its_anions": [{"atom": "O", "its_metals_(and_how_many_O_each_has)": "Zn at 2.00 Å (4 O), In at 2.28 Å (6 O), In at 2.52 Å (5 O), In at 2.59 Å (6 O)", "Bader_charge_e": -0.75}, {"atom": "O", "its_metals_(and_how_many_O_each_has)": "Zn at 2.04 Å (4 O), In at 2.04 Å (5 O)", "Bader_charge_e": -0.69}]}, "end_over_the_start_eV": {"r²SCAN": 0.72, "HSE06": 0.76, "DD-PBE0": 0.76, "HISS": 0.69, "HSE06, relaxed": 0.76}, "barrier_eV": {"r²SCAN": 1.18, "HSE06": 1.62, "DD-PBE0": 1.67, "HISS": 1.93, "HSE06, relaxed": 1.64}, "barrier's_range_across_methods": {"eV": 0.75, "percent_of_their_mean": 46}, "zero-point_change_eV": -0.06, "rates": {"100 °C": {"prefactor_THz": 51.0, "log10_of_the_rate_per_second": {"r²SCAN": -2.2, "HSE06": -8.2, "DD-PBE0": -8.8, "HISS": -12.3, "HSE06, relaxed": -8.4}, "range_in_decades": 10.1}, "250 °C": {"prefactor_THz": 40.0, "log10_of_the_rate_per_second": {"r²SCAN": 2.3, "HSE06": -2.0, "DD-PBE0": -2.5, "HISS": -4.9, "HSE06, relaxed": -2.2}, "range_in_decades": 7.2}, "400 °C": {"prefactor_THz": 36.0, "log10_of_the_rate_per_second": {"r²SCAN": 4.7, "HSE06": 1.4, "DD-PBE0": 1.1, "HISS": -0.9, "HSE06, relaxed": 1.3}, "range_in_decades": 5.6}}}], "barriers_of_the_other_hops_that_were_found,_in_r²SCAN_at_the_lower_cutoff_eV": [1.28, 1.41, 1.45, 1.66, 1.73, 1.8, 1.97, 2.1], "notes": ["r²SCAN's search also met a minimum 0.21 eV under the start, with the defect 3.6 Å away and 6 of the atoms moved by over 0.5 Å.", "In r²SCAN, HSE06, DD-PBE0, HISS and relaxed HSE06, another charge's lowest form lies under the top of every hop that was found, so it may sooner change its charge in a film that has free electrons. Doing so in place may take more."]}], "note_on_the_runs": "A run of rough relaxations has up to four, with the time of all and the steps of the longest.", "run_times": ["rough r²SCAN relaxations of a search, in our DFT code, 21 runs (169 atoms): 291 to 1,768 s each on 4 vCPUs (AMD EPYC, AMD EPYC 9755, Intel Xeon).", "rough r²SCAN bands, with their saddles and descents, in our DFT code, 44 runs (169 atoms): 250 to 6,687 s each on 4 vCPUs (AMD EPYC, AMD EPYC 9755, Intel Xeon).", "r²SCAN saddle search and single point, in our DFT code, 3 runs (169 atoms): 287 to 429 s each on 8 vCPUs (AMD EPYC 9755).", "single points in HSE06, DD-PBE0, HISS, with the search for lower states, in our DFT code, 6 runs (169 atoms): 37 to 51 s each on one H100.", "HSE06 saddle search and single point, in our DFT code, 3 runs (169 atoms): 28 to 32 s each on one H100.", "r²SCAN relaxation and single point, in our DFT code, 3 runs (169 atoms): 217 to 271 s each on 8 vCPUs (AMD EPYC 9755).", "HSE06 relaxation and single point, in our DFT code, 3 runs (169 atoms): 22 to 33 s each on one H100.", "the whole cell's rough r²SCAN force constants, by finite differences, in our DFT code, 5 runs (169 atoms): 179 to 351 s each on one H100."]}